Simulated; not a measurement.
{"material": "Pnma GeS(100) on P-3m1 HfS₂(0001)", "family": "junctions of semiconductors and insulators", "design": {"substrate": "HfS2", "film": "GeS", "fit": 1}, "method": "One abrupt interface between two stoichiometric slabs in vacuum, at 0 K, with the film strained to the substrate. Indices are on the axes of each space group's standard setting. Each crystal was relaxed beforehand in r²SCAN+rVV10 in VASP. The learned potential PET-MAD ranked its faces and endings, and with D3 chose the arrangement, and but for magnetic metals and some other magnets set the film's thinning and inner displacements and each slab's far face, which DFT holds as they are. r²SCAN+rVV10 in our DFT code (PAW, 480 eV, dipole correction) relaxed up to 6 Å on each side of the interface, and the same atoms of each slab alone, for up to three pairs of endings. The values are those of the pair with the highest work of separation less the cost of its two cuts, which is the potential's less what the bare slabs gain in DFT. Band edges are those of the unstrained bulk crystals in HSE06, plus any spin–orbit shift from r²SCAN in VASP, lined up by the atoms' potentials in each slab's middle, and followed to the interface along any field there.", "check_against_measurements": {"summary": "The valence offsets were compared with published measurements on 103 pairs, whatever face was measured, and the conduction offsets on 40, many of them derived from measured gaps. They were 0.91 and 0.93 eV off (root mean square). Half of the valence offsets were within 0.38 eV, but 19 missed by over 1 eV, and the worst by 3.9 eV. Sorted afterwards, those with a face that is said to be made neutral by a partly filled plane, or with a warning of a field, did no better than predicting no change, and those with a gap of over 6 eV were about 1.2 eV off. The work and the dipole are unchecked. About a fifth of the library was added after this comparison: most of its magnets, ordered alloys and semimetals, every crystal of over 24 atoms, and those with Pr, Nd or a noble gas.", "properties": {"valence offset": {"bar": "missed, with a mean error in a change of 0.92 eV, against a bar of 0.35 and 1.76 for predicting no change", "least_change_taken_as_resolved": "0.95 eV"}, "conduction offset": {"bar": "missed, with a mean error in a change of 0.70 eV, against a bar of 0.35 and 1.42 for predicting no change", "least_change_taken_as_resolved": "0.95 eV"}}}, "warnings": ["Nothing tests how far the two crystals would react in time, or whether this interface could be grown. Other faces, endings or oxygen contents can give very different values."], "caution": "Some of these results are doubtful; see the notes after them.", "substrate": {"formula": "HfS2", "space_group": "P-3m1", "lattice_lengths_A": [3.63, 3.63, 5.885], "face": "(0001)", "cells_in_the_ending": 1, "outer_planes_before_relaxing": "S, Hf at 1.4 Å, S at 2.9 Å", "on_the_relaxed_bare_face": "each element's outermost atom lies at a depth of 0.0 Å for S and 1.4 Å for Hf", "hse06_gap_eV": 1.85, "r2scan_rvv10_gap_without_spin_orbit_coupling_eV": 1.33, "spin_orbit_coupling_included": true, "bare_ionisation_energy_eV": 6.81, "bare_electron_affinity_eV": 4.96}, "film": {"formula": "GeS", "space_group": "Pnma", "lattice_lengths_A": [10.519, 3.602, 4.409], "face": "(100)", "cells_in_the_ending": 1, "outer_planes_before_relaxing": "GeS, GeS at 2.5 Å", "on_the_relaxed_bare_face": "each element's outermost atom lies at a depth of 0.0 Å for Ge and 0.3 Å for S", "note": "The lattice lengths are the unstrained crystal's, and the bare levels the strained film's.", "hse06_gap_eV": 1.69, "r2scan_rvv10_gap_without_spin_orbit_coupling_eV": 1.3, "spin_orbit_coupling_included": true, "bare_ionisation_energy_eV": 5.07, "bare_electron_affinity_eV": 3.38}, "fit": "3 cells of GeS(100) on 4 of HfS₂(0001), with [010] along [11-20], in 45.6 Å² and 108 atoms; the film is strained by +0.8% and −4.9% in the plane and +0.9% along its normal", "values": {"valence_offset_eV": 1.43, "conduction_offset_eV": 1.27, "work_of_separation_J_per_m2": 0.33, "shortest_distance_across_A": 3.17, "interface_dipole_eV": -0.31, "alignment": "staggered (type II), with the lower conduction edge in HfS₂ and the higher valence edge in GeS"}, "standard_errors": {"valence_offset_eV": 0.2, "conduction_offset_eV": 0.2, "interface_dipole_eV": 0.2}, "definitions": {"valence_offset_eV": "The film's valence edge less the substrate's.", "conduction_offset_eV": "The film's conduction edge less the substrate's.", "work_of_separation_J_per_m2": "The energy to part the interface into two relaxed slabs, with the film still strained.", "shortest_distance_across_A": "The shortest distance between an atom of the substrate and one of the film.", "interface_dipole_eV": "How far joining raises the film's levels against the substrate's, from where a common vacuum level puts them.", "standard_errors": "Rough allowances for tied endings, a field in a slab, charge in r²SCAN's bands or a semimetal's gap on the k-mesh. They aren't statistical, and leave out the method's own error."}, "search": ["the learned potential PET-MAD, with D3's dispersion, relaxed 32 placings, and has a work of separation of 0.39 J/m² for this one", "HfS₂ ends, before relaxing and in one cell of its face, in S, Hf at 1.4 Å, S at 2.9 Å", "GeS ends, before relaxing and in one cell of its face, in GeS, GeS at 2.5 Å"], "other_endings": [], "bonding": "shortest distance across 3.17 Å (Ge–S, the film's atom first); contacts within 1.17 times their covalent radii and 0.7 Å of both atoms' shortest: none", "structure": {"cell_A": [[3.63, 0.0, 0.0], [0.0, 12.574, 0.0], [0.0, 0.0, 61.44]], "symbols": "S Hf S S Hf S S Hf S S Hf S S Hf S S Hf S S Hf S S Hf S S Hf S S Hf S S Hf S S Hf S S Hf S S Hf S S Hf S S Hf S Ge S S Ge Ge S S Ge Ge S S Ge Ge S S Ge Ge S S Ge Ge S S Ge Ge S S Ge Ge S S Ge Ge S S Ge Ge S S Ge Ge S S Ge Ge S S Ge Ge S S Ge Ge S S Ge Ge S S Ge", "substrate_atoms": 48, "positions_from_the_learned_potential_A": [[1.81, 1.04, 6.89], [3.62, 12.56, 8.33], [3.63, 2.09, 9.76], [1.81, 1.05, 12.77], [0.0, 0.0, 14.21], [-0.0, 2.1, 15.65], [1.81, 1.05, 18.66], [0.0, 0.0, 20.1], [-0.0, 2.1, 21.53], [1.81, 1.06, 24.54], [3.63, 0.0, 25.95], [3.63, 2.1, 27.41], [3.63, 4.18, 6.89], [1.81, 3.13, 8.33], [1.81, 5.23, 9.76], [3.63, 4.19, 12.77], [1.81, 3.14, 14.21], [1.81, 5.24, 15.65], [3.63, 4.19, 18.66], [1.81, 3.14, 20.1], [1.81, 5.24, 21.53], [3.63, 4.2, 24.54], [1.81, 3.16, 25.96], [1.81, 5.27, 27.4], [1.81, 7.33, 6.89], [3.62, 6.27, 8.33], [3.63, 8.38, 9.76], [1.81, 7.33, 12.77], [3.63, 6.29, 14.21], [-0.0, 8.38, 15.65], [1.81, 7.33, 18.66], [3.63, 6.29, 20.1], [-0.0, 8.38, 21.53], [1.81, 7.35, 24.51], [3.63, 6.31, 25.94], [3.63, 8.41, 27.39], [3.63, 10.47, 6.89], [1.81, 9.42, 8.33], [1.81, 11.52, 9.76], [3.63, 10.48, 12.77], [1.81, 9.43, 14.21], [1.81, 11.53, 15.65], [3.63, 10.48, 18.66], [1.81, 9.43, 20.1], [1.81, 11.53, 21.53], [3.63, 10.49, 24.51], [1.81, 9.44, 25.94], [1.81, 11.53, 27.4], [1.81, 0.14, 54.55], [3.63, 11.12, 54.25], [1.81, 0.63, 52.18], [3.62, 2.22, 51.9], [1.82, 11.47, 49.14], [0.01, 0.49, 48.86], [1.82, 2.58, 46.75], [0.01, 0.99, 46.47], [1.82, 0.06, 43.83], [0.01, 11.04, 43.54], [1.82, 0.57, 41.45], [0.0, 2.16, 41.16], [1.82, 11.47, 38.52], [0.01, 0.49, 38.24], [1.82, 2.58, 36.13], [0.01, 0.99, 35.85], [1.8, 0.08, 33.02], [3.62, 11.06, 32.74], [1.79, 0.63, 30.69], [3.61, 2.26, 30.51], [1.81, 8.52, 54.55], [3.63, 6.92, 54.25], [1.81, 9.01, 52.18], [3.62, 10.6, 51.9], [1.82, 7.28, 49.14], [0.01, 8.87, 48.86], [1.82, 10.96, 46.75], [0.01, 9.38, 46.47], [1.82, 8.44, 43.83], [0.01, 6.85, 43.54], [1.82, 8.95, 41.45], [0.0, 10.54, 41.16], [1.82, 7.28, 38.52], [0.01, 8.87, 38.24], [1.82, 10.96, 36.13], [0.01, 9.38, 35.85], [1.8, 8.49, 33.05], [3.62, 6.88, 32.82], [1.8, 8.93, 30.68], [3.62, 10.54, 30.35], [1.81, 4.33, 54.55], [3.63, 2.73, 54.25], [1.81, 4.82, 52.18], [3.62, 6.41, 51.9], [1.82, 3.09, 49.14], [0.01, 4.68, 48.86], [1.82, 6.77, 46.75], [0.01, 5.18, 46.47], [1.82, 4.25, 43.83], [0.01, 2.66, 43.54], [1.82, 4.76, 41.45], [0.0, 6.35, 41.16], [1.82, 3.09, 38.52], [0.01, 4.68, 38.24], [1.82, 6.77, 36.13], [0.01, 5.18, 35.85], [1.8, 4.26, 33.18], [3.62, 2.67, 32.94], [1.8, 4.71, 30.81], [3.62, 6.32, 30.45]], "relaxed_positions_A": [[1.81, 1.04, 6.89], [3.62, 12.56, 8.33], [3.63, 2.09, 9.76], [1.81, 1.05, 12.77], [0.0, 0.0, 14.21], [0.0, 2.1, 15.65], [1.81, 1.05, 18.66], [0.0, 0.0, 20.1], [0.0, 2.1, 21.53], [1.81, 1.05, 24.52], [3.63, 0.0, 25.96], [3.63, 2.11, 27.39], [3.63, 4.18, 6.89], [1.81, 3.13, 8.33], [1.81, 5.23, 9.76], [3.63, 4.19, 12.77], [1.81, 3.14, 14.21], [1.81, 5.24, 15.65], [3.63, 4.19, 18.66], [1.81, 3.14, 20.1], [1.81, 5.24, 21.53], [3.63, 4.21, 24.51], [1.81, 3.15, 25.94], [1.81, 5.25, 27.39], [1.81, 7.33, 6.89], [3.62, 6.27, 8.33], [3.63, 8.38, 9.76], [1.81, 7.33, 12.77], [3.63, 6.29, 14.21], [0.0, 8.38, 15.65], [1.81, 7.33, 18.66], [3.63, 6.29, 20.1], [0.0, 8.38, 21.53], [1.81, 7.35, 24.52], [3.63, 6.3, 25.95], [3.63, 8.4, 27.4], [3.63, 10.47, 6.89], [1.81, 9.42, 8.33], [1.81, 11.52, 9.76], [3.63, 10.48, 12.77], [1.81, 9.43, 14.21], [1.81, 11.53, 15.65], [3.63, 10.48, 18.66], [1.81, 9.43, 20.1], [1.81, 11.53, 21.53], [3.63, 10.49, 24.52], [1.81, 9.44, 25.95], [1.81, 11.53, 27.41], [1.8, 0.17, 54.49], [3.61, 11.15, 54.19], [1.8, 0.66, 52.12], [3.61, 2.26, 51.84], [1.81, 11.5, 49.08], [-0.0, 0.52, 48.8], [1.81, 2.62, 46.69], [-0.0, 1.03, 46.41], [1.81, 0.1, 43.77], [-0.01, 11.08, 43.48], [1.81, 0.6, 41.39], [-0.01, 2.19, 41.1], [1.81, 11.5, 38.46], [-0.0, 0.52, 38.18], [1.81, 2.62, 36.07], [-0.0, 1.03, 35.79], [1.8, 0.07, 33.06], [3.62, 11.05, 32.78], [1.8, 0.62, 30.71], [3.62, 2.23, 30.55], [1.8, 8.56, 54.49], [3.61, 6.96, 54.19], [1.8, 9.04, 52.12], [3.61, 10.64, 51.84], [1.81, 7.31, 49.08], [-0.0, 8.9, 48.8], [1.81, 11.0, 46.69], [-0.0, 9.41, 46.41], [1.81, 8.48, 43.77], [-0.01, 6.89, 43.48], [1.81, 8.98, 41.39], [-0.01, 10.57, 41.1], [1.81, 7.31, 38.46], [-0.0, 8.9, 38.18], [1.81, 11.0, 36.07], [-0.0, 9.41, 35.79], [1.8, 8.48, 33.08], [3.62, 6.87, 32.84], [1.8, 8.94, 30.7], [3.62, 10.54, 30.42], [1.8, 4.36, 54.49], [3.61, 2.77, 54.19], [1.8, 4.85, 52.12], [3.61, 6.45, 51.84], [1.81, 3.12, 49.08], [-0.0, 4.71, 48.8], [1.81, 6.81, 46.69], [-0.0, 5.22, 46.41], [1.81, 4.29, 43.77], [-0.01, 2.7, 43.48], [1.81, 4.79, 41.39], [-0.01, 6.38, 41.1], [1.81, 3.12, 38.46], [-0.0, 4.71, 38.18], [1.81, 6.81, 36.07], [-0.0, 5.22, 35.79], [1.8, 4.25, 33.19], [3.62, 2.65, 32.94], [1.8, 4.73, 30.82], [3.62, 6.32, 30.5]], "largest_force_eV_per_A": 0.01}, "notes_on_the_results": {"warnings": ["In r²SCAN's narrower gaps the two crystals' bands overlap, so charge that passes between them may make the offsets too small."]}, "run_times": ["structure search with the learned potential PET-MAD and D3 (108 atoms): 141 s on 16 vCPUs (AMD EPYC).", "r²SCAN+rVV10 potentials and edges of a bulk crystal in our DFT code, 2 runs (3 to 8 atoms): 5 to 6 s each on 16 vCPUs (AMD EPYC, Intel Xeon).", "HSE06 band edges of a bulk crystal in our DFT code, 2 runs (3 to 8 atoms): 6 to 8 s each on 16 vCPUs (AMD EPYC).", "r²SCAN+rVV10 relaxation of a slab in our DFT code, 3 runs (48 to 108 atoms): 21 to 449 s each on 16 vCPUs (AMD EPYC, Intel Xeon).", "r²SCAN+rVV10 single point of a slab in our DFT code, 3 runs (48 to 108 atoms): 21 to 123 s each on 16 vCPUs (Intel Xeon)."]}